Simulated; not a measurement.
{"material": "Im-3m Ta(110) on R3c LiNbO₃(11-20)", "family": "metals on semiconductors and insulators", "design": {"substrate": "LiNbO3", "film": "Ta", "fit": 1}, "method": "One abrupt interface between two stoichiometric slabs in vacuum, at 0 K, with the film strained to the substrate. Indices are on the axes of each space group's standard setting. Each crystal was relaxed beforehand in r²SCAN+rVV10 in VASP. The learned potential PET-MAD ranked its faces and endings, and with D3 chose the arrangement, and but for magnetic metals and some other magnets set the film's thinning and inner displacements and each slab's far face, which DFT holds as they are. r²SCAN+rVV10 in our DFT code (PAW, 480 eV, dipole correction) relaxed up to 6 Å on each side of the interface, and the same atoms of each slab alone, for up to three pairs of endings. The values are those of the pair with the highest work of separation less the cost of its two cuts, which is the potential's less what the bare slabs gain in DFT. Band edges are those of the unstrained bulk crystals in HSE06, plus any spin–orbit shift from r²SCAN in VASP, lined up by the atoms' potentials in each slab's middle, and followed to the interface along any field there.", "check_against_measurements": {"summary": "The barriers were compared with published measurements on 249 pairs, whatever face was measured and with a pair's two barriers related by its measured gap, and were 0.45 eV off for electrons and 0.53 for holes (root mean square), with the largest misses on wide gaps. Their differences between two substrates under one metal beat predicting none, though for electrons only narrowly without the gaps of over 5 eV, but those between two metals on one substrate didn't: they were 0.44 eV off against 0.38, though 70% of those measured at 0.2 eV or more had the right sign. The works were compared with those of 62 pairs, mostly from liquid drops on ceramics or glass and then raised by 28% (the median by which the solid metals' calculated surface energies exceed their liquids' measured surface tensions), and were 0.76 J/m² too high on average, most of all on nitrides, SiC and diamond, and their differences were worse than predicting none (1.04 against 0.54 J/m²). The dipole is unchecked. Where two metals' barriers were calculated to differ by 0.65 eV or more, the measured difference was typically a third of that, so a ranking of metals is the calculation's, and may not hold in real contacts. The 25 electron barriers that were calculated at 0.6 eV or less, with 1.5 eV or more for holes, were 0.5 eV too low on average. About a fifth of the library was added after this comparison: most of its magnets, ordered alloys and semimetals, every crystal of over 24 atoms, and those with Pr, Nd or a noble gas. Eleven electron barriers with those metals, seven of them Cr's, were then 0.77 eV off, or 0.43 without Cr on BN, which was 2.2 eV too low. Three more were stopped unfinished.", "properties": {"electron barrier": {"bar": "missed, with an error in a change of substrate of 0.63 eV, against a bar of 0.40 and 1.31 for predicting no change", "least_change_taken_as_resolved": "0.65 eV"}, "hole barrier": {"bar": "missed, with an error in a change of substrate of 0.80 eV, against a bar of 0.40 and 1.71 for predicting no change", "least_change_taken_as_resolved": "0.8 eV"}}, "failed": {"a barrier's change between two metals on one substrate": "an error of 0.44 eV, against a bar of 0.40 and 0.38 for predicting no change", "work of separation": "an error in a change of 1.04 J/m², against a bar of 0.45 and 0.54 for predicting no change"}}, "warnings": ["Nothing tests whether the two crystals would react, or whether this interface could be grown. Other faces, endings or oxygen contents can give very different values."], "substrate": {"formula": "LiNbO3", "space_group": "R3c", "lattice_lengths_A": [5.112, 5.112, 13.817], "face": "(11-20)", "cells_in_the_ending": 1, "outer_planes_before_relaxing": "O₂, O at 0.3 Å, Li₂Nb₂ at 1.0 Å, O₂ at 1.8 Å", "hse06_gap_eV": 5.04, "r2scan_rvv10_gap_without_spin_orbit_coupling_eV": 4.02, "spin_orbit_coupling_included": true, "bare_ionisation_energy_eV": 8.27, "bare_electron_affinity_eV": 3.24}, "film": {"formula": "Ta", "space_group": "Im-3m", "lattice_lengths_A": [3.294, 3.294, 3.294], "face": "(110)", "cells_in_the_ending": 1, "outer_planes_before_relaxing": "Ta, Ta at 2.3 Å", "note": "The lattice lengths are the unstrained crystal's, and the bare levels the strained film's.", "bare_work_function_eV": 4.85}, "fit": "10 cells of Ta(110) on 2 of LiNbO₃(11-20), with [1-15] along [1-100], in 81.6 Å² and 210 atoms; the film is strained by +5.0% and +1.3% in the plane and −3.2% along its normal", "values": {"electron_barrier_eV": 0.86, "hole_barrier_eV": 4.18, "work_of_separation_J_per_m2": 2.77, "shortest_distance_across_A": 1.93, "interface_dipole_eV": 0.76}, "standard_errors": {"work_of_separation_J_per_m2": 0.1, "electron_barrier_eV": 0.11, "hole_barrier_eV": 0.11, "interface_dipole_eV": 0.33, "shortest_distance_across_A": 0.03}, "definitions": {"electron_barrier_eV": "The substrate's conduction edge less the Fermi level.", "hole_barrier_eV": "The Fermi level less the substrate's valence edge.", "work_of_separation_J_per_m2": "The energy to part the interface into two relaxed slabs, with the film still strained.", "shortest_distance_across_A": "The shortest distance between an atom of the substrate and one of the film.", "interface_dipole_eV": "How far joining raises the film's levels against the substrate's, from where a common vacuum level puts them.", "standard_errors": "Rough allowances for tied endings, a field in a slab, charge in r²SCAN's bands or a semimetal's gap on the k-mesh. They aren't statistical, and leave out the method's own error."}, "search": ["the learned potential PET-MAD, with D3's dispersion, relaxed 32 placings of 2 pairs of endings, and has a work of separation of 2.95 J/m² for this one", "LiNbO₃ ends, before relaxing and in one cell of its face, in O₂, O at 0.3 Å, Li₂Nb₂ at 1.0 Å, O₂ at 1.8 Å"], "other_endings": ["in the same DFT with LiNbO₃ ending in O, O at 0.7 Å, O at 1.0 Å, Li₂Nb₂ at 1.7 Å, which ranks 0.07 J/m² behind: electron barrier 0.65 eV, hole barrier 4.39 eV, dipole +0.10 eV and work of separation 2.56 J/m² (its joined cell's furthest atom, of O, moved 0.91 Å)", "another pair of endings ties with the first, in this ranking or in the potential's alone, so its values could have come first"], "bonding": "shortest distance across 1.93 Å (Ta–O, the film's atom first); contacts within 1.17 times their covalent radii and 0.7 Å of both atoms' shortest: Ta–O 17.2 per nm² at 1.93–2.29 Å, Ta–Nb 1.2 per nm² at 2.81 Å", "structure": {"cell_A": [[-4.778, 7.455, 0.0], [-6.163, -7.455, 0.0], [0.0, 0.0, 44.8]], "symbols": "O O O Li Li Nb Nb O O O O O O Li Li Nb Nb O O O O O O Li Li Nb Nb O O O O O O Li Li Nb Nb O O O O O O Li Li Nb Nb O O O O O O Li Li Nb Nb O O O O O O Li Li Nb Nb O O O O O O Li Li Nb Nb O O O O O O Li Li Nb Nb O O O O O O Li Li Nb Nb O O O O O O Li Li Nb Nb O O O O O O Li Li Nb Nb O O O O O O Li Li Nb Nb O O O O O O Li Li Nb Nb O O O O O O Li Li Nb Nb O O O O O O Li Li Nb Nb O O O Ta Ta Ta Ta Ta Ta Ta Ta Ta Ta Ta Ta Ta Ta Ta Ta Ta Ta Ta Ta Ta Ta Ta Ta Ta Ta Ta Ta Ta Ta Ta Ta Ta Ta Ta Ta Ta Ta Ta Ta Ta Ta Ta Ta Ta Ta Ta Ta Ta Ta", "substrate_atoms": 160, "positions_from_the_learned_potential_A": [[-6.89, -0.92, 7.27], [-3.0, 2.19, 7.39], [-4.89, 4.11, 7.5], [-8.11, -3.66, 8.03], [-2.64, 0.3, 8.01], [-4.55, 2.32, 8.31], [-4.82, 5.93, 8.18], [-4.74, 0.36, 8.34], [-8.93, -2.02, 9.03], [-7.12, -4.77, 9.24], [-3.76, 2.8, 9.93], [-6.18, -1.84, 9.88], [-2.19, 0.34, 10.06], [-5.6, -0.09, 10.9], [-5.21, 3.83, 10.82], [-8.13, -1.64, 10.66], [-2.07, 2.08, 10.74], [-7.93, -3.35, 11.41], [-6.49, -5.72, 11.67], [-9.52, -0.95, 11.71], [-6.73, -0.99, 12.32], [-3.04, 1.81, 12.4], [-4.49, 4.07, 12.65], [-8.55, -3.73, 13.32], [-2.73, 0.0, 13.32], [-4.92, 2.1, 13.32], [-4.58, 5.83, 13.32], [-4.84, 0.35, 13.98], [-8.84, -1.94, 14.22], [-7.07, -4.7, 14.31], [-3.65, 2.76, 14.88], [-6.11, -1.94, 14.97], [-2.1, 0.35, 15.21], [-5.47, 0.0, 15.87], [-5.12, 3.73, 15.87], [-8.0, -1.62, 15.87], [-2.19, 2.1, 15.87], [-7.92, -3.38, 16.54], [-6.45, -5.66, 16.77], [-9.46, -0.97, 16.86], [-6.73, -0.97, 17.44], [-3.03, 1.79, 17.53], [-4.49, 4.07, 17.76], [-8.55, -3.73, 18.43], [-2.73, 0.0, 18.43], [-4.92, 2.1, 18.43], [-4.58, 5.83, 18.43], [-4.84, 0.35, 19.09], [-8.84, -1.94, 19.33], [-7.07, -4.7, 19.42], [-3.65, 2.76, 19.99], [-6.11, -1.94, 20.08], [-2.1, 0.35, 20.32], [-5.47, 0.0, 20.98], [-5.12, 3.73, 20.98], [-8.0, -1.62, 20.98], [-2.19, 2.1, 20.98], [-7.92, -3.38, 21.65], [-6.48, -5.67, 21.94], [-9.47, -0.97, 21.99], [-6.71, -1.0, 22.59], [-3.04, 1.84, 22.7], [-4.61, 4.06, 22.91], [-8.45, -3.78, 23.49], [-2.73, 0.02, 23.41], [-4.87, 2.1, 23.54], [-4.59, 5.84, 23.51], [-4.87, 0.36, 24.22], [-8.9, -2.14, 24.38], [-6.97, -4.66, 24.68], [-3.71, 2.7, 25.21], [-6.14, -1.96, 25.21], [-1.97, 0.49, 25.12], [-5.53, -0.16, 25.91], [-5.09, 3.93, 25.87], [-7.96, -1.68, 25.96], [-2.19, 2.18, 26.14], [-8.47, -3.36, 27.05], [-6.36, -4.98, 27.4], [-9.57, -0.87, 26.65], [-1.42, -0.92, 7.27], [-8.47, 2.19, 7.39], [-5.58, -3.34, 7.5], [-7.41, 3.79, 8.03], [-8.11, 0.3, 8.01], [-5.24, -5.13, 8.31], [-5.51, -1.53, 8.18], [-10.21, 0.36, 8.34], [-3.46, -2.02, 9.03], [-6.42, 2.68, 9.24], [-4.46, -4.66, 9.93], [-5.49, 5.62, 9.88], [-7.66, 0.34, 10.06], [-0.13, -0.09, 10.9], [-5.9, -3.63, 10.82], [-2.66, -1.64, 10.66], [-7.54, 2.08, 10.74], [-7.24, 4.1, 11.41], [-5.8, 1.73, 11.67], [-4.05, -0.95, 11.71], [-1.26, -0.99, 12.32], [-8.51, 1.81, 12.4], [-5.18, -3.38, 12.65], [-7.86, 3.73, 13.32], [-8.2, 0.0, 13.32], [-5.61, -5.35, 13.32], [-5.27, -1.62, 13.32], [-10.31, 0.35, 13.98], [-3.37, -1.94, 14.22], [-6.38, 2.76, 14.31], [-4.34, -4.7, 14.88], [-5.41, 5.52, 14.97], [-7.57, 0.35, 15.21], [-10.94, 0.0, 15.87], [-5.81, -3.73, 15.87], [-2.53, -1.62, 15.87], [-7.66, 2.1, 15.87], [-7.22, 4.07, 16.54], [-5.76, 1.79, 16.77], [-3.99, -0.97, 16.86], [-1.26, -0.97, 17.44], [-8.5, 1.79, 17.53], [-5.18, -3.38, 17.76], [-7.86, 3.73, 18.43], [-8.2, 0.0, 18.43], [-5.61, -5.35, 18.43], [-5.27, -1.62, 18.43], [-10.31, 0.35, 19.09], [-3.37, -1.94, 19.33], [-6.38, 2.76, 19.42], [-4.34, -4.7, 19.99], [-5.41, 5.52, 20.08], [-7.57, 0.35, 20.32], [-10.94, 0.0, 20.98], [-5.81, -3.73, 20.98], [-2.53, -1.62, 20.98], [-7.66, 2.1, 20.98], [-7.22, 4.07, 21.65], [-5.79, 1.77, 21.96], [-3.99, -0.93, 22.01], [-1.27, -0.95, 22.53], [-8.47, 1.82, 22.68], [-5.15, -3.4, 22.9], [-3.01, -3.63, 23.61], [-8.22, 0.01, 23.46], [-5.57, -5.34, 23.53], [-5.18, -1.63, 23.51], [-10.21, 0.34, 24.15], [-3.44, -1.89, 24.57], [-6.3, 2.81, 24.77], [-4.31, -4.74, 25.18], [-5.49, 5.66, 25.18], [-7.53, 0.21, 25.4], [-10.92, 0.03, 25.85], [-5.64, -3.71, 25.92], [-2.48, -1.07, 26.13], [-7.59, 2.0, 26.0], [-7.11, 4.54, 27.29], [-5.87, 1.11, 27.39], [-4.24, -0.95, 27.07], [-6.42, 2.82, 37.53], [-7.69, 3.94, 35.41], [-6.43, 2.81, 33.11], [-7.68, 3.93, 30.86], [-6.47, 2.84, 28.47], [-9.5, -0.91, 37.53], [-10.77, 0.21, 35.41], [-9.51, -0.91, 33.11], [-6.03, -7.24, 30.9], [-9.52, -0.76, 28.55], [-9.22, 2.08, 37.53], [-5.71, -4.27, 35.41], [-4.45, -5.39, 33.11], [-5.69, -4.27, 30.85], [-4.61, -5.31, 28.56], [-4.17, -2.4, 37.53], [-5.44, -1.28, 35.41], [-4.18, -2.41, 33.11], [-5.45, -1.29, 30.79], [-4.08, -2.37, 28.55], [-6.14, 5.8, 37.53], [-2.63, -0.54, 35.41], [-1.37, -1.66, 33.11], [-2.69, -0.56, 30.78], [-5.99, 5.75, 28.7], [-1.09, 1.33, 37.53], [-2.36, 2.44, 35.41], [-1.1, 1.32, 33.11], [-2.36, 2.44, 30.82], [-1.21, 1.14, 28.68], [-6.97, -3.14, 37.53], [-8.24, -2.03, 35.41], [-6.98, -3.15, 33.11], [-8.23, -2.04, 30.84], [-6.92, -3.19, 28.57], [-6.7, -0.16, 37.53], [-7.96, 0.95, 35.41], [-6.7, -0.17, 33.11], [-7.98, 0.97, 30.83], [-6.84, -0.21, 28.7], [-3.89, 0.58, 37.53], [-5.16, 1.7, 35.41], [-3.9, 0.58, 33.11], [-5.16, 1.7, 30.85], [-4.0, 0.69, 28.44], [-3.61, 3.57, 37.53], [-4.88, 4.68, 35.41], [-3.62, 3.56, 33.11], [-4.88, 4.69, 30.89], [-3.59, 3.6, 28.68]], "relaxed_positions_A": [[-6.89, -0.92, 7.27], [-3.0, 2.19, 7.39], [-4.89, 4.11, 7.5], [-8.11, -3.66, 8.03], [-2.64, 0.3, 8.01], [-4.55, 2.32, 8.31], [-4.82, 5.93, 8.18], [-4.74, 0.36, 8.34], [-8.93, -2.02, 9.03], [-7.12, -4.77, 9.24], [-3.76, 2.8, 9.93], [-6.18, -1.84, 9.88], [-2.19, 0.34, 10.06], [-5.6, -0.09, 10.9], [-5.21, 3.83, 10.82], [-8.13, -1.64, 10.66], [-2.07, 2.08, 10.74], [-7.93, -3.35, 11.41], [-6.49, -5.72, 11.67], [-9.52, -0.95, 11.71], [-6.73, -0.99, 12.32], [-3.04, 1.81, 12.4], [-4.49, 4.07, 12.65], [-8.55, -3.73, 13.32], [-2.73, 0.0, 13.32], [-4.92, 2.1, 13.32], [-4.58, 5.83, 13.32], [-4.84, 0.35, 13.98], [-8.84, -1.94, 14.22], [-7.07, -4.7, 14.31], [-3.65, 2.76, 14.88], [-6.11, -1.94, 14.97], [-2.1, 0.35, 15.21], [-5.47, 0.0, 15.87], [-5.12, 3.73, 15.87], [-8.0, -1.62, 15.87], [-2.19, 2.1, 15.87], [-7.92, -3.38, 16.54], [-6.45, -5.66, 16.77], [-9.46, -0.97, 16.86], [-6.73, -0.97, 17.44], [-3.03, 1.79, 17.53], [-4.49, 4.07, 17.76], [-8.55, -3.73, 18.43], [-2.73, 0.0, 18.43], [-4.92, 2.1, 18.43], [-4.58, 5.83, 18.43], [-4.84, 0.35, 19.09], [-8.84, -1.94, 19.33], [-7.07, -4.7, 19.42], [-3.65, 2.76, 19.99], [-6.11, -1.94, 20.08], [-2.1, 0.35, 20.32], [-5.47, 0.0, 20.98], [-5.12, 3.73, 20.98], [-8.0, -1.62, 20.98], [-2.19, 2.1, 20.98], [-7.92, -3.38, 21.65], [-6.49, -5.65, 21.9], [-9.47, -0.98, 21.96], [-6.71, -0.99, 22.56], [-3.06, 1.79, 22.64], [-4.62, 4.07, 22.89], [-8.5, -3.81, 23.56], [-2.69, 0.0, 23.45], [-4.87, 2.12, 23.56], [-4.6, 5.84, 23.55], [-4.9, 0.36, 24.23], [-8.92, -2.11, 24.37], [-7.0, -4.63, 24.61], [-3.7, 2.75, 25.1], [-6.16, -1.99, 25.19], [-1.91, 0.51, 25.21], [-5.59, -0.16, 25.92], [-5.08, 3.92, 25.88], [-8.0, -1.64, 25.97], [-2.34, 2.12, 26.29], [-8.49, -3.36, 27.03], [-6.54, -5.08, 27.38], [-9.58, -0.79, 26.66], [-1.42, -0.92, 7.27], [-8.47, 2.19, 7.39], [-5.58, -3.34, 7.5], [-7.41, 3.79, 8.03], [-8.11, 0.3, 8.01], [-5.24, -5.13, 8.31], [-5.51, -1.53, 8.18], [-10.21, 0.36, 8.34], [-3.46, -2.02, 9.03], [-6.42, 2.68, 9.24], [-4.46, -4.66, 9.93], [-5.49, 5.62, 9.88], [-7.66, 0.34, 10.06], [-0.13, -0.09, 10.9], [-5.9, -3.63, 10.82], [-2.66, -1.64, 10.66], [-7.54, 2.08, 10.74], [-7.24, 4.1, 11.41], [-5.8, 1.73, 11.67], [-4.05, -0.95, 11.71], [-1.26, -0.99, 12.32], [-8.51, 1.81, 12.4], [-5.18, -3.38, 12.65], [-7.86, 3.73, 13.32], [-8.2, 0.0, 13.32], [-5.61, -5.35, 13.32], [-5.27, -1.62, 13.32], [-10.31, 0.35, 13.98], [-3.37, -1.94, 14.22], [-6.38, 2.76, 14.31], [-4.34, -4.7, 14.88], [-5.41, 5.52, 14.97], [-7.57, 0.35, 15.21], [-10.94, 0.0, 15.87], [-5.81, -3.73, 15.87], [-2.53, -1.62, 15.87], [-7.66, 2.1, 15.87], [-7.22, 4.07, 16.54], [-5.76, 1.79, 16.77], [-3.99, -0.97, 16.86], [-1.26, -0.97, 17.44], [-8.5, 1.79, 17.53], [-5.18, -3.38, 17.76], [-7.86, 3.73, 18.43], [-8.2, 0.0, 18.43], [-5.61, -5.35, 18.43], [-5.27, -1.62, 18.43], [-10.31, 0.35, 19.09], [-3.37, -1.94, 19.33], [-6.38, 2.76, 19.42], [-4.34, -4.7, 19.99], [-5.41, 5.52, 20.08], [-7.57, 0.35, 20.32], [-10.94, 0.0, 20.98], [-5.81, -3.73, 20.98], [-2.53, -1.62, 20.98], [-7.66, 2.1, 20.98], [-7.22, 4.07, 21.65], [-5.79, 1.8, 21.93], [-3.99, -0.96, 21.99], [-1.27, -0.95, 22.51], [-8.48, 1.81, 22.65], [-5.14, -3.4, 22.9], [-3.02, -3.63, 23.62], [-8.23, 0.0, 23.45], [-5.63, -5.32, 23.55], [-5.21, -1.63, 23.54], [-10.24, 0.34, 24.13], [-3.44, -1.84, 24.56], [-6.34, 2.82, 24.75], [-4.35, -4.76, 25.19], [-5.52, 5.66, 25.18], [-7.52, 0.2, 25.42], [-10.97, 0.05, 25.85], [-5.75, -3.8, 25.95], [-2.6, -1.01, 26.17], [-7.58, 2.01, 26.0], [-7.18, 4.69, 27.34], [-5.99, 1.11, 27.34], [-4.32, -0.95, 27.14], [-6.46, 2.85, 37.54], [-7.72, 3.97, 35.41], [-6.46, 2.85, 33.11], [-7.72, 3.97, 30.9], [-6.55, 2.87, 28.48], [-9.54, -0.87, 37.54], [-10.8, 0.24, 35.41], [-9.54, -0.88, 33.11], [-6.03, -7.23, 30.97], [-9.54, -0.82, 28.58], [-9.26, 2.11, 37.54], [-5.75, -4.23, 35.41], [-4.49, -5.36, 33.11], [-5.74, -4.24, 30.9], [-4.64, -5.28, 28.65], [-4.2, -2.37, 37.54], [-5.47, -1.25, 35.41], [-4.21, -2.37, 33.11], [-5.5, -1.26, 30.82], [-4.17, -2.39, 28.61], [-6.18, 5.84, 37.54], [-2.67, -0.51, 35.41], [-1.41, -1.63, 33.11], [-2.71, -0.5, 30.8], [-5.98, 5.76, 28.72], [-1.12, 1.36, 37.54], [-2.39, 2.48, 35.41], [-1.13, 1.35, 33.11], [-2.44, 2.47, 30.85], [-1.23, 1.1, 28.8], [-7.01, -3.11, 37.54], [-8.28, -2.0, 35.41], [-7.02, -3.12, 33.11], [-8.26, -2.02, 30.86], [-6.96, -3.21, 28.6], [-6.73, -0.13, 37.54], [-8.0, 0.99, 35.41], [-6.74, -0.14, 33.11], [-8.02, 1.01, 30.87], [-6.89, -0.23, 28.71], [-3.93, 0.62, 37.54], [-5.2, 1.73, 35.41], [-3.94, 0.61, 33.11], [-5.21, 1.73, 30.85], [-4.05, 0.83, 28.32], [-3.65, 3.6, 37.54], [-4.92, 4.71, 35.41], [-3.66, 3.59, 33.11], [-4.92, 4.69, 30.95], [-3.66, 3.67, 28.66]], "largest_force_eV_per_A": 0.06}, "notes_on_the_results": {"known_limit": "The crystals have begun to react or mix, which the values include, where atoms have lost at least half of their shortest bonds to their own crystal and are bonded to the other: 1 O of LiNbO₃ (from Nb to Ta). Against measurements of liquid metals on crystals with a gap, this method's works of separation did worse than predicting no change. They are those of ideal, clean faces, and can be many times the measured ones, above all on diamond, SiC and nitrides. Our DFT code often warns that a k-mesh, which is shifted off Γ, lacks the crystal's symmetry. For 107 bulk crystals with that warning, the HSE06 gaps were within 0.1 eV of VASP's. Its effect on the slabs is untested."}, "run_times": ["structure search with the learned potential PET-MAD and D3 (210 atoms): 511 s on 16 vCPUs (AMD EPYC).", "r²SCAN+rVV10 potentials and edges of a bulk crystal in our DFT code (10 atoms): 6 s on 16 vCPUs (AMD EPYC).", "HSE06 band edges of a bulk crystal in our DFT code (10 atoms): 9 s on 16 vCPUs (AMD EPYC).", "r²SCAN+rVV10 relaxation of a slab in our DFT code, 5 runs (50 to 210 atoms): 52 to 1,456 s each on 16 vCPUs (AMD EPYC, Intel Xeon).", "r²SCAN+rVV10 single point of a slab in our DFT code, 2 runs (210 atoms): 224 to 290 s each on 60 vCPUs (AMD EPYC).", "r²SCAN+rVV10 single point of a slab in our DFT code, 3 runs (50 to 160 atoms): 49 to 175 s each on 16 vCPUs (AMD EPYC, Intel Xeon)."]}